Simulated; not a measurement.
{"material": "Fm-3m CoSi₂(111) on R-3m YOF(0001)", "family": "metals on semiconductors and insulators", "design": {"substrate": "YOF", "film": "CoSi2", "fit": 1}, "method": "One abrupt interface between two stoichiometric slabs in vacuum, at 0 K, with the film strained to the substrate. Indices are on the axes of each space group's standard setting. Each crystal was relaxed beforehand in r²SCAN+rVV10 in VASP. The learned potential PET-MAD ranked its faces and endings, and with D3 chose the arrangement, and but for magnetic metals and some other magnets set the film's thinning and inner displacements and each slab's far face, which DFT holds as they are. r²SCAN+rVV10 in our DFT code (PAW, 480 eV, dipole correction) relaxed up to 6 Å on each side of the interface, and the same atoms of each slab alone, for up to three pairs of endings. The values are those of the pair with the highest work of separation less the cost of its two cuts, which is the potential's less what the bare slabs gain in DFT. Band edges are those of the unstrained bulk crystals in HSE06, plus any spin–orbit shift from r²SCAN in VASP, lined up by the atoms' potentials in each slab's middle, and followed to the interface along any field there.", "check_against_measurements": {"summary": "The barriers were compared with published measurements on 249 pairs, whatever face was measured and with a pair's two barriers related by its measured gap, and were 0.45 eV off for electrons and 0.53 for holes (root mean square), with the largest misses on wide gaps. Their differences between two substrates under one metal beat predicting none, though for electrons only narrowly without the gaps of over 5 eV, but those between two metals on one substrate didn't: they were 0.44 eV off against 0.38, though 70% of those measured at 0.2 eV or more had the right sign. The works were compared with those of 62 pairs, mostly from liquid drops on ceramics or glass and then raised by 28% (the median by which the solid metals' calculated surface energies exceed their liquids' measured surface tensions), and were 0.76 J/m² too high on average, most of all on nitrides, SiC and diamond, and their differences were worse than predicting none (1.04 against 0.54 J/m²). The dipole is unchecked. Where two metals' barriers were calculated to differ by 0.65 eV or more, the measured difference was typically a third of that, so a ranking of metals is the calculation's, and may not hold in real contacts. The 25 electron barriers that were calculated at 0.6 eV or less, with 1.5 eV or more for holes, were 0.5 eV too low on average. About a fifth of the library was added after this comparison: most of its magnets, ordered alloys and semimetals, every crystal of over 24 atoms, and those with Pr, Nd or a noble gas. Eleven electron barriers with those metals, seven of them Cr's, were then 0.77 eV off, or 0.43 without Cr on BN, which was 2.2 eV too low. Three more were stopped unfinished.", "properties": {"electron barrier": {"bar": "missed, with an error in a change of substrate of 0.63 eV, against a bar of 0.40 and 1.31 for predicting no change", "least_change_taken_as_resolved": "0.65 eV"}, "hole barrier": {"bar": "missed, with an error in a change of substrate of 0.80 eV, against a bar of 0.40 and 1.71 for predicting no change", "least_change_taken_as_resolved": "0.8 eV"}}, "failed": {"a barrier's change between two metals on one substrate": "an error of 0.44 eV, against a bar of 0.40 and 0.38 for predicting no change", "work of separation": "an error in a change of 1.04 J/m², against a bar of 0.45 and 0.54 for predicting no change"}}, "known_limit": "Against measurements of liquid metals on crystals with a gap, this method's works of separation did worse than predicting no change. They are those of ideal, clean faces, and can be many times the measured ones, above all on diamond, SiC and nitrides. Our DFT code often warns that a k-mesh, which is shifted off Γ, lacks the crystal's symmetry. For 107 bulk crystals with that warning, the HSE06 gaps were within 0.1 eV of VASP's. Its effect on the slabs is untested.", "warnings": ["Nothing tests how far the two crystals would react in time, or whether this interface could be grown. Other faces, endings or oxygen contents can give very different values."], "substrate": {"formula": "YOF", "space_group": "R-3m", "lattice_lengths_A": [3.786, 3.786, 18.832], "face": "(0001)", "cells_in_the_ending": 1, "outer_planes_before_relaxing": "F, Y at 1.0 Å, O at 1.6 Å", "on_the_relaxed_bare_face": "each element's outermost atom lies at a depth of 0.0 Å for F, 1.1 Å for Y and 1.6 Å for O", "hse06_gap_eV": 6.66, "r2scan_rvv10_gap_without_spin_orbit_coupling_eV": 5.47, "spin_orbit_coupling_included": true, "bare_ionisation_energy_eV": 7.53, "bare_electron_affinity_eV": 0.87}, "film": {"formula": "CoSi2", "space_group": "Fm-3m", "lattice_lengths_A": [5.308, 5.308, 5.308], "face": "(111)", "cells_in_the_ending": 1, "outer_planes_before_relaxing": "Si, Co at 0.8 Å, Si at 1.5 Å", "on_the_relaxed_bare_face": "each element's outermost atom lies at a depth of 0.0 Å for Si and 0.6 Å for Co", "note": "The lattice lengths are the unstrained crystal's, and the bare levels the strained film's.", "bare_work_function_eV": 5.21}, "fit": "1 cell of CoSi₂(111) on 1 of YOF(0001), with [1-10] along [1-210], in 12.4 Å² and 30 atoms; the film is strained by +0.9% and +0.9% in the plane and −0.5% along its normal", "values": {"electron_barrier_eV": 2.67, "hole_barrier_eV": 3.99, "work_of_separation_J_per_m2": 0.44, "shortest_distance_across_A": 2.09, "interface_dipole_eV": 1.66}, "standard_errors": {}, "definitions": {"electron_barrier_eV": "The substrate's conduction edge less the Fermi level.", "hole_barrier_eV": "The Fermi level less the substrate's valence edge.", "work_of_separation_J_per_m2": "The energy to part the interface into two relaxed slabs, with the film still strained.", "shortest_distance_across_A": "The shortest distance between an atom of the substrate and one of the film.", "interface_dipole_eV": "How far joining raises the film's levels against the substrate's, from where a common vacuum level puts them."}, "search": ["the learned potential PET-MAD, with D3's dispersion, relaxed 32 placings, and has a work of separation of 0.77 J/m² for this one", "YOF ends, before relaxing and in one cell of its face, in F, Y at 1.0 Å, O at 1.6 Å", "CoSi₂ ends, before relaxing and in one cell of its face, in Si, Co at 0.8 Å, Si at 1.5 Å"], "other_endings": [], "bonding": "shortest distance across 2.09 Å (Si–F, the film's atom first); contacts within 1.17 times their covalent radii and 0.7 Å of both atoms' shortest: Co–Y 8.1 per nm² at 3.69 Å", "structure": {"cell_A": [[3.786, 0.0, 0.0], [-1.893, 3.279, 0.0], [0.0, 0.0, 43.2]], "symbols": "F Y O O Y F F Y O O Y F F Y O O Y F Si Co Si Si Co Si Si Co Si Si Co Si", "substrate_atoms": 18, "positions_from_the_learned_potential_A": [[1.9, 1.1, 6.7], [0.0, 2.19, 7.77], [0.0, 0.0, 8.34], [0.0, 2.19, 10.02], [3.79, 0.0, 10.59], [1.89, 1.09, 11.64], [1.89, 3.28, 13.0], [1.89, 1.09, 14.05], [0.0, 2.19, 14.6], [1.89, 1.09, 16.32], [0.0, 2.19, 16.88], [0.0, 0.0, 17.92], [0.0, 2.19, 19.33], [0.0, 0.0, 20.32], [1.89, 1.09, 20.91], [0.0, 0.0, 22.63], [1.89, 1.09, 23.14], [0.0, 2.19, 24.2], [0.02, 0.0, 36.5], [1.91, 1.09, 35.89], [0.02, 2.19, 35.14], [1.91, 1.1, 33.59], [0.02, 2.19, 32.84], [0.02, 0.0, 32.09], [0.01, 2.19, 30.54], [0.01, 0.0, 29.81], [1.91, 1.1, 29.07], [0.01, 0.01, 27.5], [1.9, 1.1, 26.79], [0.0, 2.19, 26.18]], "relaxed_positions_A": [[1.9, 1.1, 6.7], [0.0, 2.19, 7.77], [0.0, 0.0, 8.34], [0.0, 2.19, 10.02], [3.79, 0.0, 10.59], [1.89, 1.09, 11.64], [1.89, 3.28, 13.0], [1.89, 1.09, 14.05], [0.0, 2.19, 14.6], [1.89, 1.09, 16.32], [0.0, 2.19, 16.88], [0.0, 0.0, 17.92], [0.0, 2.19, 19.28], [0.0, 0.0, 20.33], [1.89, 1.09, 20.89], [0.0, 0.0, 22.59], [1.89, 1.09, 23.15], [0.0, 2.19, 24.1], [0.02, -0.01, 36.58], [1.92, 1.08, 35.97], [0.02, 2.18, 35.22], [1.92, 1.08, 33.68], [0.02, 2.18, 32.92], [0.02, -0.01, 32.17], [-0.02, 2.2, 30.6], [-0.02, 0.01, 29.9], [1.88, 1.1, 29.13], [-0.01, 0.01, 27.58], [1.89, 1.1, 26.84], [-0.0, 2.19, 26.19]], "largest_force_eV_per_A": 0.038}, "run_times": ["structure search with the learned potential PET-MAD and D3 (30 atoms): 80 s on 16 vCPUs (AMD EPYC).", "r²SCAN+rVV10 potentials and edges of a bulk crystal in our DFT code (6 atoms): 11 s on 16 vCPUs (AMD EPYC).", "HSE06 band edges of a bulk crystal in our DFT code (6 atoms): 9 s on 16 vCPUs (AMD EPYC).", "r²SCAN+rVV10 relaxation of a slab in our DFT code, 3 runs (12 to 30 atoms): 18 to 110 s each on 16 vCPUs (AMD EPYC).", "r²SCAN+rVV10 single point of a slab in our DFT code, 3 runs (12 to 30 atoms): 10 to 33 s each on 16 vCPUs (AMD EPYC)."]}